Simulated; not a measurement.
{"formula": "Fr3PaF8", "space_group": "I4/mmm", "property": "electric field gradients and quadrupole couplings", "method": {"name": "r²SCAN", "program": "dft", "known_error": "In our tests on 74 crystals, 83 quadrupole couplings of various elements lay typically 10% from the measured ones, and within 25% four times in five, though small ones can be far off."}, "notes": ["The gradients are for atoms at rest. Vzz is the tensor's principal value of largest size. A site's number counts its element's sites in the structure's order. The gradients are calculated with harder PAW data than usual, which can change the gradients at elements other than Pa by about a tenth.", "Spin–orbit coupling is left out, which can move the gradients at and beside Pa. In our tests it moved some heavy elements' by next to nothing, and Bi's in Bi₂Se₃ by over half.", "The remaining notes are on the crystal's structure and ground state.", "Nearly all the compounds of Fr from which the hull is built are copies of like elements' compounds, so a missing competing phase is likelier than usual.", "Few compounds of Pa have been made, so a missing competing phase is likelier than usual.", "Where empty 5f levels set the gap, that in r²SCAN can be far narrower than a hybrid functional's, and we haven't tested it against measurement.", "With spin–orbit coupling a gap in r²SCAN is usually too narrow, so it needn't be nearer the real one than the gap without."], "values": {"sites": {"Fr1": {"Vzz_1e21_V_per_m2": 31.5, "asymmetry": 0.0}, "Fr2": {"Vzz_1e21_V_per_m2": -14.6, "asymmetry": 0.0}, "Pa": {"Vzz_1e21_V_per_m2": 0.164, "asymmetry": 0.0, "Vzz_axis": "along c"}, "F": {"Vzz_1e21_V_per_m2": 5.07, "asymmetry": 0.04}}}, "structure": {"cell": {"a": 6.604, "c": 12.934}, "sites": [["Fr", "2a", 0, 0, 0], ["Fr", "4d", 0, 0.5, 0.25], ["Pa", "2b", 0, 0, 0.5], ["F", "16m", 0.1939, 0.1939, 0.4009]], "relaxed_in": "r²SCAN", "starting_structure": "a guess, made by putting other elements into another crystal's structure, with its cell estimated from like compounds, by learned potentials and a fit to DFT's volumes"}, "ground_state": {"method": "r²SCAN", "program": "dft", "energy_above_hull_meV_per_atom": 0, "magnetic_order": "none"}, "run_times": {"this_property": ["r²SCAN single point with electric field gradients (12 atoms, 147 k-points, 800 eV cutoff): 37 s on 4 vCPUs (Intel Xeon)."]}}